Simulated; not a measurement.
{"material": "Immm V₃B₄(001) on P2₁/c Ba₂Bi₂O₅(100)", "family": "metals on semiconductors and insulators", "design": {"substrate": "Ba2Bi2O5", "film": "V3B4", "fit": 1}, "method": "One abrupt interface between two stoichiometric slabs in vacuum, at 0 K, with the film strained to the substrate. Each crystal was relaxed beforehand in r²SCAN+rVV10 in VASP. The learned potential PET-MAD ranked its faces and endings, and with D3 chose the arrangement, and but for a ferromagnet set the film's thinning and inner displacements and each slab's far face, which DFT holds as they are. r²SCAN+rVV10 in our DFT code (PAW, 480 eV, dipole correction) relaxed up to 6 Å on each side of the interface, and the same atoms of each slab alone, for up to three pairs of endings. The values are those of the pair with the highest work of separation less what its two cuts cost in the potential. Band edges are those of the unstrained bulk crystals in HSE06, plus any spin–orbit shift from r²SCAN in VASP, lined up by the atoms' potentials in each slab's middle, and followed to the interface along any field there.", "check_against_measurements": {"summary": "The barriers were compared with published measurements on 249 pairs, whatever face was measured and with a pair's two barriers related by its measured gap, and were 0.45 eV off for electrons and 0.53 for holes (root mean square), with the largest misses on wide gaps. Their differences between two substrates under one metal beat predicting none, though for electrons only narrowly without the gaps of over 5 eV, but those between two metals on one substrate didn't: they were 0.44 eV off against 0.38, though 70% of those measured at 0.2 eV or more had the right sign. The works were compared with those of 62 pairs, mostly from liquid drops on ceramics or glass and then raised by 28% (the median by which the solid metals' calculated surface energies exceed their liquids' measured surface tensions), and were 0.76 J/m² too high on average, most of all on nitrides, SiC and diamond, and their differences were worse than predicting none (1.04 against 0.54 J/m²). The dipole is unchecked. Where two metals' barriers were calculated to differ by 0.65 eV or more, the measured difference was typically a third of that, so a ranking of metals is the calculation's, and may not hold in real contacts. The 25 electron barriers that were calculated at 0.6 eV or less, with 1.5 eV or more for holes, were 0.5 eV too low on average. About a fifth of the library was added after this comparison: most of its magnets, ordered alloys and semimetals, every crystal of over 24 atoms, and those with Pr, Nd or a noble gas. Eleven electron barriers with those metals, seven of them Cr's, were then 0.77 eV off, or 0.43 without Cr on BN, which was 2.2 eV too low. Three more were stopped unfinished.", "properties": {"electron barrier": {"bar": "missed, with an error in a change of substrate of 0.63 eV, against a bar of 0.40 and 1.31 for predicting no change", "least_change_taken_as_resolved": "0.65 eV"}, "hole barrier": {"bar": "missed, with an error in a change of substrate of 0.80 eV, against a bar of 0.40 and 1.71 for predicting no change", "least_change_taken_as_resolved": "0.8 eV"}}, "failed": {"a barrier's change between two metals on one substrate": "an error of 0.44 eV, against a bar of 0.40 and 0.38 for predicting no change", "work of separation": "an error in a change of 1.04 J/m², against a bar of 0.45 and 0.54 for predicting no change"}}, "warnings": ["Nothing tests whether the two crystals would react, or whether this interface could be grown. Other faces, endings or oxygen contents can give very different values."], "caution": "Some of these results are doubtful; see the notes after them.", "substrate": {"formula": "Ba2Bi2O5", "space_group": "P2_1/c", "lattice_lengths_A": [7.339, 7.543, 6.07], "face": "(100)", "cells_in_the_ending": 1, "outer_planes_before_relaxing": "O, Bi₂ at 0.9 Å, O₄ at 2.2 Å, Ba₂ at 2.6 Å", "hse06_gap_eV": 2.73, "spin_orbit_coupling_included": true, "bare_ionisation_energy_eV": 5.42, "bare_electron_affinity_eV": 2.7}, "film": {"formula": "V3B4", "space_group": "Immm", "lattice_lengths_A": [2.967, 3.022, 13.148], "face": "(001)", "cells_in_the_ending": 1, "outer_planes_before_relaxing": "V, B at 0.7 Å, B at 1.6 Å, V at 2.5 Å", "bare_work_function_eV": 4.01}, "fit": "10 cells of V₃B₄(001) on 2 of Ba₂Bi₂O₅(100), with [010] along [001], in 91.6 Å² and 248 atoms; the film is strained by +1.7% and +0.4% in the plane and −0.2% along its normal", "values": {"electron_barrier_eV": 0.83, "hole_barrier_eV": 1.89, "work_of_separation_J_per_m2": 1.82, "shortest_distance_across_A": 1.71, "interface_dipole_eV": 0.48}, "standard_errors": {}, "definitions": {"electron_barrier_eV": "The substrate's conduction edge less the Fermi level.", "hole_barrier_eV": "The Fermi level less the substrate's valence edge.", "work_of_separation_J_per_m2": "The energy to part the interface into two relaxed slabs, with the film still strained.", "shortest_distance_across_A": "The shortest distance between an atom of the substrate and one of the film.", "interface_dipole_eV": "How far joining raises the film's levels against the substrate's, from where a common vacuum level puts them."}, "search": ["the learned potential PET-MAD, with D3's dispersion, relaxed 32 placings, and has a work of separation of 1.86 J/m² for this one", "Ba₂Bi₂O₅ ends, before relaxing and in one cell of its face, in O, Bi₂ at 0.9 Å, O₄ at 2.2 Å, Ba₂ at 2.6 Å", "V₃B₄ ends, before relaxing and in one cell of its face, in V, B at 0.7 Å, B at 1.6 Å, V at 2.5 Å"], "other_endings": [], "bonding": "shortest distance across 1.71 Å (V–O, the film's atom first); contacts within 1.17 times their covalent radii and 0.7 Å of both atoms' shortest: V–O 3.3 per nm² at 1.71–2.32 Å, B–Bi 1.1 per nm² at 2.65 Å, V–Bi 7.6 per nm² at 2.67–3.07 Å", "structure": {"cell_A": [[6.07, 0.0, 0.0], [0.0, 15.085, 0.0], [0.0, 0.0, 48.0]], "symbols": "O Bi Bi O O O O Ba Ba Ba Ba O O O O Bi Bi O O Bi Bi O O O O Ba Ba Ba Ba O O O O Bi Bi O O Bi Bi O O O O Ba Ba Ba Ba O O O O Bi Bi O O Bi Bi O O O O Ba Ba Ba Ba O O O O Bi Bi O O Bi Bi O O O O Ba Ba Ba Ba O O O O Bi Bi O O Bi Bi O O O O Ba Ba Ba Ba O O O O Bi Bi O V B B V B B V V B B V B B V V B B V B B V V B B V B B V V B B V B B V V B B V B B V V B B V B B V V B B V B B V V B B V B B V V B B V B B V V B B V B B V V B B V B B V V B B V B B V V B B V B B V V B B V B B V V B B V B B V V B B V B B V V B B V B B V V B B V B B V V B B V B B V", "substrate_atoms": 108, "positions_from_the_learned_potential_A": [[1.8, 14.61, 6.92], [0.98, 4.94, 7.48], [3.83, 6.72, 7.33], [3.89, 0.67, 8.75], [0.86, 3.2, 8.76], [2.83, 5.27, 8.59], [5.75, 5.82, 8.84], [1.1, 0.7, 9.12], [4.25, 3.17, 9.25], [4.25, 6.97, 11.07], [1.2, 4.37, 11.1], [2.71, 2.03, 11.52], [5.73, 1.79, 11.48], [1.42, 6.91, 11.47], [4.4, 4.45, 11.53], [4.55, 2.85, 12.83], [1.51, 0.92, 12.83], [3.37, 0.0, 13.75], [0.33, 3.77, 13.75], [2.19, 4.69, 14.67], [5.22, 6.62, 14.67], [5.34, 0.66, 15.99], [2.3, 3.11, 15.99], [4.02, 5.54, 16.01], [0.98, 5.77, 16.01], [2.5, 0.58, 16.39], [5.53, 3.19, 16.39], [5.59, 6.96, 18.32], [2.56, 4.35, 18.32], [4.07, 2.0, 18.71], [1.03, 1.77, 18.71], [2.75, 6.88, 18.73], [5.78, 4.44, 18.73], [5.9, 2.85, 20.05], [2.87, 0.92, 20.05], [4.72, 0.0, 20.96], [1.68, 3.77, 20.96], [3.54, 4.69, 21.88], [0.5, 6.62, 21.88], [0.69, 0.66, 23.22], [3.71, 3.07, 23.18], [5.36, 5.55, 23.21], [2.32, 5.68, 23.28], [3.75, 0.5, 23.53], [0.77, 3.21, 23.49], [1.07, 6.99, 25.48], [3.86, 4.36, 25.49], [5.17, 1.79, 26.16], [2.05, 1.72, 26.09], [3.71, 6.79, 25.93], [0.7, 4.38, 25.86], [0.7, 2.89, 27.26], [3.66, 0.77, 27.29], [3.22, 3.52, 27.95], [1.8, 7.07, 6.92], [0.98, 12.48, 7.48], [3.83, 14.27, 7.33], [3.89, 8.21, 8.75], [0.86, 10.75, 8.76], [2.83, 12.82, 8.59], [5.75, 13.37, 8.84], [1.1, 8.24, 9.12], [4.25, 10.71, 9.25], [4.25, 14.51, 11.07], [1.2, 11.91, 11.1], [2.71, 9.58, 11.52], [5.73, 9.33, 11.48], [1.42, 14.45, 11.47], [4.4, 11.99, 11.53], [4.55, 10.39, 12.83], [1.51, 8.47, 12.83], [3.37, 7.54, 13.75], [0.33, 11.31, 13.75], [2.19, 12.24, 14.67], [5.22, 14.16, 14.67], [5.34, 8.21, 15.99], [2.3, 10.65, 15.99], [4.02, 13.08, 16.01], [0.98, 13.32, 16.01], [2.5, 8.12, 16.39], [5.53, 10.73, 16.39], [5.59, 14.5, 18.32], [2.56, 11.9, 18.32], [4.07, 9.54, 18.71], [1.03, 9.31, 18.71], [2.75, 14.42, 18.73], [5.78, 11.98, 18.73], [5.9, 10.39, 20.05], [2.87, 8.47, 20.05], [4.72, 7.54, 20.96], [1.68, 11.31, 20.96], [3.54, 12.24, 21.88], [0.5, 14.16, 21.88], [0.69, 8.19, 23.2], [3.72, 10.67, 23.2], [5.36, 13.18, 23.27], [2.28, 13.26, 23.23], [3.97, 8.2, 23.77], [0.79, 10.73, 23.59], [0.67, 14.41, 25.51], [3.81, 11.72, 25.7], [5.4, 9.59, 25.66], [2.14, 9.66, 25.73], [3.71, 14.38, 25.87], [0.5, 12.15, 26.59], [0.71, 10.16, 27.13], [4.44, 7.65, 27.82], [3.25, 11.12, 28.3], [1.71, 7.83, 41.08], [0.19, 9.33, 40.57], [0.19, 7.83, 39.6], [1.71, 9.33, 38.71], [0.19, 7.83, 37.87], [0.19, 9.33, 36.95], [1.71, 10.84, 36.28], [3.23, 9.33, 34.64], [1.71, 10.84, 33.98], [1.72, 9.33, 33.05], [0.19, 7.83, 32.21], [1.72, 9.33, 31.31], [1.66, 10.85, 30.48], [0.19, 9.33, 29.77], [4.74, 7.83, 41.08], [3.23, 9.33, 40.57], [3.23, 7.83, 39.6], [4.75, 9.33, 38.71], [3.23, 7.83, 37.87], [3.23, 9.33, 36.95], [4.75, 10.84, 36.28], [0.19, 9.33, 34.64], [4.75, 10.85, 33.98], [4.74, 9.34, 33.06], [3.22, 7.83, 32.2], [4.74, 9.34, 31.33], [4.82, 10.85, 30.46], [3.25, 9.45, 29.68], [1.71, 10.84, 41.08], [0.19, 12.35, 40.57], [0.19, 10.84, 39.6], [1.71, 12.35, 38.71], [0.19, 10.84, 37.87], [0.19, 12.35, 36.95], [1.71, 13.86, 36.28], [3.23, 12.35, 34.64], [1.71, 13.86, 33.98], [1.72, 12.36, 33.05], [0.2, 10.84, 32.21], [1.71, 12.36, 31.32], [1.73, 13.85, 30.36], [0.21, 12.37, 29.8], [4.74, 10.84, 41.08], [3.23, 12.35, 40.57], [3.23, 10.84, 39.6], [4.75, 12.35, 38.71], [3.23, 10.84, 37.87], [3.23, 12.35, 36.95], [4.75, 13.86, 36.28], [0.19, 12.35, 34.64], [4.75, 13.86, 33.98], [4.75, 12.36, 33.05], [3.23, 10.85, 32.2], [4.77, 12.36, 31.32], [4.75, 13.84, 30.36], [3.24, 12.19, 29.68], [1.71, 13.86, 41.08], [0.19, 0.28, 40.57], [0.19, 13.86, 39.6], [1.71, 0.28, 38.71], [0.19, 13.86, 37.87], [0.19, 0.28, 36.95], [1.71, 1.79, 36.28], [3.23, 0.28, 34.64], [1.71, 1.79, 33.98], [1.71, 0.28, 33.06], [0.2, 13.86, 32.21], [1.71, 0.27, 31.33], [1.73, 1.79, 30.41], [0.21, 0.27, 29.82], [4.74, 13.86, 41.08], [3.23, 0.28, 40.57], [3.23, 13.86, 39.6], [4.75, 0.28, 38.71], [3.23, 13.86, 37.87], [3.23, 0.28, 36.95], [4.75, 1.79, 36.28], [0.19, 0.28, 34.64], [4.75, 1.79, 33.98], [4.75, 0.28, 33.06], [3.24, 13.86, 32.2], [4.77, 0.27, 31.33], [4.75, 1.79, 30.42], [3.24, 0.27, 29.84], [1.71, 1.79, 41.08], [0.19, 3.3, 40.57], [0.19, 1.79, 39.6], [1.71, 3.3, 38.71], [0.19, 1.79, 37.87], [0.19, 3.3, 36.95], [1.71, 4.81, 36.28], [3.23, 3.3, 34.64], [1.71, 4.81, 33.99], [1.72, 3.3, 33.06], [0.2, 1.79, 32.21], [1.72, 3.3, 31.34], [1.69, 4.8, 30.41], [0.2, 3.28, 29.86], [4.74, 1.79, 41.08], [3.23, 3.3, 40.57], [3.23, 1.79, 39.6], [4.75, 3.3, 38.71], [3.23, 1.79, 37.87], [3.23, 3.3, 36.95], [4.75, 4.81, 36.28], [0.19, 3.3, 34.64], [4.75, 4.81, 33.99], [4.74, 3.3, 33.06], [3.23, 1.79, 32.2], [4.75, 3.3, 31.34], [4.75, 4.8, 30.42], [3.23, 3.35, 29.64], [1.71, 4.81, 41.08], [0.19, 6.32, 40.57], [0.19, 4.81, 39.6], [1.71, 6.32, 38.71], [0.19, 4.81, 37.87], [0.19, 6.32, 36.95], [1.71, 7.83, 36.28], [3.23, 6.32, 34.64], [1.71, 7.83, 33.98], [1.71, 6.32, 33.06], [0.19, 4.8, 32.21], [1.69, 6.32, 31.33], [1.71, 7.83, 30.37], [0.16, 6.33, 29.79], [4.74, 4.81, 41.08], [3.23, 6.32, 40.57], [3.23, 4.81, 39.6], [4.75, 6.32, 38.71], [3.23, 4.81, 37.87], [3.23, 6.32, 36.95], [4.75, 7.83, 36.28], [0.19, 6.32, 34.64], [4.75, 7.83, 33.98], [4.74, 6.31, 33.06], [3.22, 4.81, 32.21], [4.74, 6.32, 31.34], [4.74, 7.84, 30.48], [3.21, 6.31, 29.83]], "relaxed_positions_A": [[1.8, 14.61, 6.92], [0.98, 4.94, 7.48], [3.83, 6.72, 7.33], [3.89, 0.67, 8.75], [0.86, 3.2, 8.76], [2.83, 5.27, 8.59], [5.75, 5.82, 8.84], [1.1, 0.7, 9.12], [4.25, 3.17, 9.25], [4.25, 6.97, 11.07], [1.2, 4.37, 11.1], [2.71, 2.03, 11.52], [5.73, 1.79, 11.48], [1.42, 6.91, 11.47], [4.4, 4.45, 11.53], [4.55, 2.85, 12.83], [1.51, 0.92, 12.83], [3.37, 0.0, 13.75], [0.33, 3.77, 13.75], [2.19, 4.69, 14.67], [5.22, 6.62, 14.67], [5.34, 0.66, 15.99], [2.3, 3.11, 15.99], [4.02, 5.54, 16.01], [0.98, 5.77, 16.01], [2.5, 0.58, 16.39], [5.53, 3.19, 16.39], [5.59, 6.96, 18.32], [2.56, 4.35, 18.32], [4.07, 2.0, 18.71], [1.03, 1.77, 18.71], [2.75, 6.88, 18.73], [5.78, 4.44, 18.73], [5.9, 2.85, 20.05], [2.87, 0.92, 20.05], [4.72, 0.0, 20.96], [1.68, 3.77, 20.96], [3.54, 4.69, 21.88], [0.5, 6.62, 21.88], [0.67, 0.66, 23.21], [3.69, 3.07, 23.18], [5.37, 5.54, 23.21], [2.33, 5.7, 23.26], [3.78, 0.52, 23.53], [0.8, 3.2, 23.49], [1.08, 6.97, 25.48], [3.91, 4.36, 25.5], [5.22, 1.8, 26.11], [2.11, 1.72, 26.01], [3.77, 6.79, 25.97], [0.78, 4.35, 25.84], [0.79, 2.85, 27.22], [3.73, 0.79, 27.24], [3.2, 3.44, 27.93], [1.8, 7.07, 6.92], [0.98, 12.48, 7.48], [3.83, 14.27, 7.33], [3.89, 8.21, 8.75], [0.86, 10.75, 8.76], [2.83, 12.82, 8.59], [5.75, 13.37, 8.84], [1.1, 8.24, 9.12], [4.25, 10.71, 9.25], [4.25, 14.51, 11.07], [1.2, 11.91, 11.1], [2.71, 9.58, 11.52], [5.73, 9.33, 11.48], [1.42, 14.45, 11.47], [4.4, 11.99, 11.53], [4.55, 10.39, 12.83], [1.51, 8.47, 12.83], [3.37, 7.54, 13.75], [0.33, 11.31, 13.75], [2.19, 12.24, 14.67], [5.22, 14.16, 14.67], [5.34, 8.21, 15.99], [2.3, 10.65, 15.99], [4.02, 13.08, 16.01], [0.98, 13.32, 16.01], [2.5, 8.12, 16.39], [5.53, 10.73, 16.39], [5.59, 14.5, 18.32], [2.56, 11.9, 18.32], [4.07, 9.54, 18.71], [1.03, 9.31, 18.71], [2.75, 14.42, 18.73], [5.78, 11.98, 18.73], [5.9, 10.39, 20.05], [2.87, 8.47, 20.05], [4.72, 7.54, 20.96], [1.68, 11.31, 20.96], [3.54, 12.24, 21.88], [0.5, 14.16, 21.88], [0.67, 8.19, 23.19], [3.72, 10.67, 23.19], [5.36, 13.16, 23.25], [2.29, 13.27, 23.22], [3.97, 8.19, 23.79], [0.82, 10.72, 23.61], [0.73, 14.39, 25.48], [3.89, 11.7, 25.68], [5.47, 9.43, 25.74], [2.21, 9.6, 25.7], [3.83, 14.37, 25.86], [0.59, 12.04, 26.3], [0.83, 10.15, 27.11], [4.49, 7.75, 27.82], [3.12, 11.22, 28.21], [1.68, 7.83, 41.08], [0.16, 9.34, 40.57], [0.16, 7.83, 39.61], [1.68, 9.34, 38.71], [0.17, 7.83, 37.88], [0.17, 9.34, 36.95], [1.68, 10.85, 36.29], [3.2, 9.34, 34.65], [1.69, 10.85, 33.98], [1.69, 9.34, 33.05], [0.17, 7.83, 32.2], [1.69, 9.33, 31.31], [1.64, 10.85, 30.48], [0.19, 9.35, 29.76], [4.72, 7.83, 41.08], [3.2, 9.34, 40.57], [3.2, 7.83, 39.61], [4.72, 9.34, 38.71], [3.2, 7.83, 37.88], [3.2, 9.34, 36.95], [4.72, 10.85, 36.29], [0.17, 9.34, 34.65], [4.72, 10.85, 33.98], [4.71, 9.34, 33.05], [3.19, 7.83, 32.2], [4.71, 9.34, 31.3], [4.77, 10.85, 30.44], [3.19, 9.44, 29.69], [1.68, 10.85, 41.08], [0.16, 12.35, 40.57], [0.16, 10.85, 39.61], [1.68, 12.35, 38.71], [0.17, 10.85, 37.88], [0.17, 12.35, 36.95], [1.68, 13.86, 36.29], [3.2, 12.36, 34.65], [1.69, 13.86, 33.98], [1.69, 12.36, 33.05], [0.16, 10.84, 32.21], [1.67, 12.37, 31.31], [1.7, 13.85, 30.36], [0.17, 12.36, 29.82], [4.72, 10.85, 41.08], [3.2, 12.35, 40.57], [3.2, 10.85, 39.61], [4.72, 12.35, 38.71], [3.2, 10.85, 37.88], [3.2, 12.35, 36.95], [4.72, 13.86, 36.29], [0.17, 12.36, 34.65], [4.72, 13.86, 33.98], [4.71, 12.36, 33.05], [3.21, 10.85, 32.19], [4.73, 12.36, 31.3], [4.72, 13.85, 30.36], [3.19, 12.18, 29.65], [1.68, 13.86, 41.08], [0.16, 0.28, 40.57], [0.16, 13.86, 39.61], [1.68, 0.29, 38.71], [0.17, 13.86, 37.88], [0.17, 0.29, 36.95], [1.68, 1.8, 36.29], [3.2, 0.29, 34.65], [1.69, 1.79, 33.98], [1.69, 0.28, 33.05], [0.17, 13.86, 32.2], [1.69, 0.28, 31.31], [1.71, 1.8, 30.4], [0.17, 0.3, 29.84], [4.72, 13.86, 41.08], [3.2, 0.28, 40.57], [3.2, 13.86, 39.61], [4.72, 0.29, 38.71], [3.2, 13.86, 37.88], [3.2, 0.29, 36.95], [4.72, 1.8, 36.29], [0.17, 0.29, 34.65], [4.72, 1.8, 33.98], [4.72, 0.28, 33.05], [3.2, 13.86, 32.18], [4.73, 0.28, 31.31], [4.72, 1.8, 30.41], [3.22, 0.3, 29.81], [1.68, 1.8, 41.08], [0.16, 3.3, 40.57], [0.16, 1.8, 39.61], [1.68, 3.3, 38.71], [0.17, 1.79, 37.88], [0.17, 3.3, 36.95], [1.68, 4.81, 36.29], [3.2, 3.3, 34.65], [1.69, 4.81, 33.98], [1.69, 3.3, 33.05], [0.17, 1.79, 32.21], [1.68, 3.3, 31.32], [1.67, 4.82, 30.4], [0.18, 3.29, 29.84], [4.72, 1.8, 41.08], [3.2, 3.3, 40.57], [3.2, 1.8, 39.61], [4.72, 3.3, 38.71], [3.2, 1.79, 37.88], [3.2, 3.3, 36.95], [4.72, 4.81, 36.29], [0.17, 3.3, 34.65], [4.72, 4.81, 33.98], [4.71, 3.3, 33.05], [3.2, 1.79, 32.19], [4.73, 3.31, 31.31], [4.72, 4.82, 30.41], [3.2, 3.33, 29.63], [1.68, 4.81, 41.08], [0.16, 6.32, 40.57], [0.16, 4.81, 39.61], [1.68, 6.32, 38.71], [0.17, 4.81, 37.88], [0.17, 6.32, 36.95], [1.68, 7.83, 36.29], [3.2, 6.32, 34.65], [1.69, 7.83, 33.98], [1.69, 6.32, 33.05], [0.16, 4.82, 32.21], [1.67, 6.33, 31.32], [1.69, 7.84, 30.39], [0.14, 6.32, 29.79], [4.72, 4.81, 41.08], [3.2, 6.32, 40.57], [3.2, 4.81, 39.61], [4.72, 6.32, 38.71], [3.2, 4.81, 37.88], [3.2, 6.32, 36.95], [4.72, 7.83, 36.29], [0.17, 6.32, 34.65], [4.72, 7.83, 33.98], [4.72, 6.32, 33.05], [3.2, 4.81, 32.2], [4.71, 6.32, 31.31], [4.71, 7.84, 30.46], [3.18, 6.33, 29.8]], "largest_force_eV_per_A": 0.043}, "notes_on_the_results": {"known_limit": "An outer plane is only partly filled on Ba₂Bi₂O₅(100) (which keeps O of a plane of O₂). Such a face's bare levels may be far from a real surface's, and so may the line-up where the crystals hardly bond. The crystals have begun to react or mix, which the values include, where atoms have lost at least half of their shortest bonds to their own crystal and are bonded to the other: 1 Bi of Ba₂Bi₂O₅ (from O to B). Against measurements of liquid metals on crystals with a gap, this method's works of separation did worse than predicting no change. They are those of ideal, clean faces, and can be many times the measured ones, above all on diamond, SiC and nitrides."}, "run_times": ["structure search with the learned potential PET-MAD and D3 (248 atoms): 494 s on 16 vCPUs (AMD EPYC).", "r²SCAN+rVV10 potentials and edges of a bulk crystal in our DFT code (18 atoms): 12 s on 16 vCPUs (Intel Xeon).", "HSE06 band edges of a bulk crystal in our DFT code (18 atoms): 12 s on 60 vCPUs (AMD EPYC).", "r²SCAN+rVV10 relaxation of a slab in our DFT code, 3 runs (108 to 248 atoms): 93 to 2,030 s each on 16 vCPUs (AMD EPYC).", "r²SCAN+rVV10 single point of a slab in our DFT code (248 atoms): 290 s on 60 vCPUs (AMD EPYC).", "r²SCAN+rVV10 single point of a slab in our DFT code, 2 runs (108 to 140 atoms): 30 to 112 s each on 16 vCPUs (AMD EPYC)."]}